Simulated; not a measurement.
{"formula": "MgNi7As2", "space_group": "I4/mmm", "property": "orbital make-up of the electronic states", "method": {"name": "r²SCAN, with Löwdin's projections of the states", "program": "our DFT code", "known_error": "In our tests on 61 crystals, our DFT code and VASP agreed within 0.05 eV on a centre and 1 point on a share nine times in ten, but another choice of orbitals often changes a share by 10 to 60% of itself, and typically moves a centre by 0.1 eV, or by 0.3 for an early metal's d and 0.7 for a metal's p."}, "notes": ["Our DFT code projects the states on free atoms' orbitals, made orthogonal by Löwdin's method, and our own script averages over energy, so counts and shares are approximate.", "A shell's centre is the mean energy of the middle 80% of its filled states, over all its element's atoms, and its marks are the means around their 10% and 90% points. Its count includes its share of the bonds, so a formally empty shell has one too.", "Energies are from the Fermi level, and states are counted down to −12 eV, or −17 for As 4s and As 4p. A shell may have gaps between its marks, so its centre is a mean and needn't be a level. Weight in a distant band can pull a mark far out, and the centre too.", "Densities of states are of both spins, and are converged to about 5%, except beside narrow peaks and in dips. Those at the Fermi level are averaged over about 0.1 eV, so beside a steep edge they take in its tail.", "The rest of the states lies in shells that aren't named, such as most elements' outer s, or in no orbital, as between the atoms. Most metals' empty p shells aren't projected on, so their neighbours' counts and shares take in part of that weight."], "structure": {"cell": {"a": 3.692, "c": 18.492}, "sites": [["Mg", "2a", 0, 0, 0], ["Ni", "2b", 0, 0, 0.5], ["Ni", "4d", 0, 0.5, 0.25], ["Ni", "8g", 0, 0.5, 0.0971], ["As", "4e", 0, 0, 0.3291]], "relaxed_in": "r²SCAN", "starting_structure": "a guess, made by putting other elements into a known structure and scaling its cell"}, "values": {"filled_shells": {"Ni 3d": {"electrons_per_atom": 8.9, "centre_eV": -1.87, "lower_mark_eV": -3.6, "upper_mark_eV": -0.7}, "As 4s": {"electrons_per_atom": 1.6, "centre_eV": -12.77, "lower_mark_eV": -13.6, "upper_mark_eV": -7.8}, "As 4p": {"electrons_per_atom": 3.9, "centre_eV": -5.28, "lower_mark_eV": -6.9, "upper_mark_eV": -2.1}}, "states_at_the_fermi_level_per_eV_per_atom": 0.4, "mean_states_per_eV_per_atom_in_ranges_from_the_fermi_level": {"−1.5 to 0 eV": 1.72, "−0.3 to 0 eV": 0.84, "0 to 0.3 eV": 0.47, "0 to 1.5 eV": 0.42}, "shares_at_the_fermi_level_percent": {"Ni 3d": 72, "As 4p": 13, "As 4s": 1, "the rest": 14}, "states_at_the_fermi_level_per_eV_per_atom_of_its_element": {"Ni 3d": 0.42, "As 4s": 0.03, "As 4p": 0.25}}, "ground_state": {"method": "r²SCAN", "program": "our DFT code", "energy_above_hull_meV_per_atom": 79, "magnetic_order": "none"}, "notes_on_the_results": {"notes": ["Within 1.5 eV of the Fermi level the density of states, per eV and atom and averaged over about 0.1 eV, is highest (2.66) at −1.45 eV. Within 1.5 eV of the Fermi level it is lowest (0.35) at +1.40 eV."]}, "run_times": {"this_property": ["Our DFT code, r²SCAN single point with density of states (10 atoms, 10×10×10 k-mesh, 18×18×18 k-mesh for the density of states): 37 s on 16 vCPUs (AMD EPYC)."]}}